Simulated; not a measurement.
{"formula": "LiGd4AuO8", "space_group": "Cmmm", "property": "Bader charges", "method": {"name": "r²SCAN, with Bader's analysis of the density", "program": "our DFT code", "known_error": "In our tests on over 100 crystals, our DFT code's and VASP's mean charges of an element differed by 0.01 e in the median, and by about 0.3 e at most, in perchlorates, where our DFT code's match a calculation with all the electrons."}, "notes": ["Sites are numbered by element in the order of the structure's list, and are given only where an element's atoms differ by 0.05 e or more.", "A Bader charge is not an oxidation state: in a salt it's usually smaller, and in an alloy it also counts how the atoms share the space.", "Our own script averages the atoms' charges, and gives any maximum of the density on a bond between two like atoms of a non-metal or metalloid to those atoms.", "The values leave out spin–orbit coupling.", "The remaining notes are on the crystal's structure and ground state.", "The gap in r²SCAN is typically 20 to 30% too narrow, by our tests.", "r²SCAN can choose the wrong magnetic order, or give one to a crystal that really has none."], "structure": {"cell": {"a": 5.569, "b": 11.803, "c": 5.569}, "sites": [["Li", "2a", 0, 0, 0], ["Gd", "4i", 0, 0.3492, 0], ["Gd", "4j", 0, 0.1512, 0.5], ["Au", "2c", 0.5, 0, 0.5], ["O", "8m", 0.25, 0.25, 0.2496], ["O", "8o", 0.2479, 0, 0.2479]], "relaxed_in": "r²SCAN", "starting_structure": "a guess, made by putting other elements into another crystal's structure, and relaxing or resizing it with learned potentials"}, "values": {"mean_charges_e": {"Li": 0.9, "Gd": 2.14, "Au": 1.0, "O": -1.31}, "charges_of_unlike_sites_e": {"O1": -1.38, "O2": -1.24}, "mean_basin_volumes_Å3": {"Li": 3.2, "Gd": 14.3, "Au": 17.0, "O": 13.2}}, "ground_state": {"method": "r²SCAN", "program": "our DFT code", "energy_above_hull_meV_per_atom": 15, "magnetic_order": "antiferromagnetic"}, "run_times": {"this_property": ["Our DFT code, r²SCAN single point with Bader charges (14 atoms, 200 k-points, spin-polarised): 69 s on 16 vCPUs (Intel Xeon)."]}}